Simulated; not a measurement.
{"material": "Pm-3m NbO(100) on P4₂/mnm MgF₂(100)", "family": "metals on semiconductors and insulators", "design": {"substrate": "MgF2", "film": "NbO", "fit": 1}, "method": "One abrupt interface between two stoichiometric slabs in vacuum, at 0 K, with the film strained to the substrate. Each crystal was relaxed beforehand in r²SCAN+rVV10 in VASP. The learned potential PET-MAD ranked its faces and endings, and with D3 chose the arrangement, and but for a ferromagnet set the film's thinning and inner displacements and each slab's far face, which DFT holds as they are. r²SCAN+rVV10 in our DFT code (PAW, 480 eV, dipole correction) relaxed up to 6 Å on each side of the interface, and the same atoms of each slab alone, for up to three pairs of endings. The values are those of the pair with the highest work of separation less what its two cuts cost in the potential. Band edges are those of the unstrained bulk crystals in HSE06, plus any spin–orbit shift from r²SCAN in VASP, lined up by the atoms' potentials in each slab's middle, and followed to the interface along any field there.", "check_against_measurements": {"summary": "The barriers were compared with published measurements on 249 pairs, whatever face was measured and with a pair's two barriers related by its measured gap, and were 0.45 eV off for electrons and 0.53 for holes (root mean square), with the largest misses on wide gaps. Their differences between two substrates under one metal beat predicting none, though for electrons only narrowly without the gaps of over 5 eV, but those between two metals on one substrate didn't: they were 0.44 eV off against 0.38, though 70% of those measured at 0.2 eV or more had the right sign. The works were compared with those of 62 pairs, mostly from liquid drops on ceramics or glass and then raised by 28% (the median by which the solid metals' calculated surface energies exceed their liquids' measured surface tensions), and were 0.76 J/m² too high on average, most of all on nitrides, SiC and diamond, and their differences were worse than predicting none (1.04 against 0.54 J/m²). The dipole is unchecked. Where two metals' barriers were calculated to differ by 0.65 eV or more, the measured difference was typically a third of that, so a ranking of metals is the calculation's, and may not hold in real contacts. The 25 electron barriers that were calculated at 0.6 eV or less, with 1.5 eV or more for holes, were 0.5 eV too low on average. About a fifth of the library was added after this comparison: most of its magnets, ordered alloys and semimetals, every crystal of over 24 atoms, and those with Pr, Nd or a noble gas. Eleven electron barriers with those metals, seven of them Cr's, were then 0.77 eV off, or 0.43 without Cr on BN, which was 2.2 eV too low. Three more were stopped unfinished.", "properties": {"electron barrier": {"bar": "missed, with an error in a change of substrate of 0.63 eV, against a bar of 0.40 and 1.31 for predicting no change", "least_change_taken_as_resolved": "0.65 eV"}, "hole barrier": {"bar": "missed, with an error in a change of substrate of 0.80 eV, against a bar of 0.40 and 1.71 for predicting no change", "least_change_taken_as_resolved": "0.8 eV"}}, "failed": {"a barrier's change between two metals on one substrate": "an error of 0.44 eV, against a bar of 0.40 and 0.38 for predicting no change", "work of separation": "an error in a change of 1.04 J/m², against a bar of 0.45 and 0.54 for predicting no change"}}, "warnings": ["Nothing tests whether the two crystals would react, or whether this interface could be grown. Other faces, endings or oxygen contents can give very different values."], "caution": "Some of these results are doubtful; see the notes after them.", "substrate": {"formula": "MgF2", "space_group": "P4_2/mnm", "lattice_lengths_A": [4.586, 4.586, 3.027], "face": "(100)", "cells_in_the_ending": 1, "outer_planes_before_relaxing": "F, Mg at 0.9 Å, F at 1.8 Å, F at 2.3 Å", "hse06_gap_eV": 9.63, "spin_orbit_coupling_included": false, "bare_ionisation_energy_eV": 11.62, "bare_electron_affinity_eV": 1.98}, "film": {"formula": "NbO", "space_group": "Pm-3m", "lattice_lengths_A": [4.208, 4.208, 4.208], "face": "(100)", "cells_in_the_ending": 1, "outer_planes_before_relaxing": "Nb₂O, NbO₂ at 2.1 Å", "bare_work_function_eV": 3.41}, "fit": "3 cells of NbO(100) on 4 of MgF₂(100), with [011] along [001], in 55.5 Å² and 150 atoms; the film is strained by +2.8% and +1.7% in the plane and −0.8% along its normal", "values": {"electron_barrier_eV": 1.74, "hole_barrier_eV": 7.89, "work_of_separation_J_per_m2": 1.14, "shortest_distance_across_A": 2.05, "interface_dipole_eV": -0.32}, "standard_errors": {}, "definitions": {"electron_barrier_eV": "The substrate's conduction edge less the Fermi level.", "hole_barrier_eV": "The Fermi level less the substrate's valence edge.", "work_of_separation_J_per_m2": "The energy to part the interface into two relaxed slabs, with the film still strained.", "shortest_distance_across_A": "The shortest distance between an atom of the substrate and one of the film.", "interface_dipole_eV": "How far joining raises the film's levels against the substrate's, from where a common vacuum level puts them."}, "search": ["the learned potential PET-MAD, with D3's dispersion, relaxed 32 placings of 2 pairs of endings, and has a work of separation of 1.32 J/m² for this one", "MgF₂ ends, before relaxing and in one cell of its face, in F, Mg at 0.9 Å, F at 1.8 Å, F at 2.3 Å", "NbO ends, before relaxing and in one cell of its face, in Nb₂O, NbO₂ at 2.1 Å"], "other_endings": ["in the same DFT with NbO ending in NbO₂, Nb₂O at 2.1 Å, which ranks 0.54 J/m² behind: electron barrier 2.40 eV, hole barrier 7.23 eV, dipole −1.15 eV and work of separation 0.61 J/m²"], "bonding": "shortest distance across 2.05 Å (O–Mg, the film's atom first); contacts within 1.17 times their covalent radii and 0.7 Å of both atoms' shortest: O–Mg 1.8 per nm² at 2.05 Å, Nb–F 7.2 per nm² at 2.20 Å, Nb–Mg 3.6 per nm² at 3.49–3.51 Å", "structure": {"cell_A": [[-6.053, 0.0, 0.0], [-3.027, -9.173, 0.0], [0.0, 0.0, 44.8]], "symbols": "F Mg F F Mg F F Mg F F Mg F F Mg F F Mg F F Mg F F Mg F F Mg F F Mg F F Mg F F Mg F F Mg F F Mg F F Mg F F Mg F F Mg F F Mg F F Mg F F Mg F F Mg F F Mg F F Mg F F Mg F F Mg F F Mg F F Mg F F Mg F F Mg F F Mg F F Mg F F Mg F Nb O O Nb Nb O Nb O O Nb Nb O Nb O O Nb Nb O Nb O O Nb Nb O Nb O O Nb Nb O Nb O O Nb Nb O Nb O O Nb Nb O Nb O O Nb Nb O Nb O O Nb Nb O", "substrate_atoms": 96, "positions_from_the_learned_potential_A": [[-6.05, -2.95, 7.11], [-4.54, -2.35, 8.09], [-6.05, -1.28, 8.94], [-4.54, -3.63, 9.55], [-6.05, -4.58, 10.43], [-4.54, -0.93, 11.32], [-6.05, -3.21, 11.84], [-4.54, -2.29, 12.74], [-6.05, -1.39, 13.64], [-4.54, -3.68, 14.13], [-6.05, -4.59, 15.03], [-4.54, -0.9, 15.94], [-6.05, -3.2, 16.42], [-4.54, -2.29, 17.32], [-6.05, -1.39, 18.23], [-4.54, -3.68, 18.71], [-6.05, -4.59, 19.62], [-4.54, -0.87, 20.51], [-6.05, -3.18, 21.0], [-4.54, -2.22, 21.84], [-6.05, -1.34, 22.77], [-4.55, -3.61, 23.2], [-6.05, -4.49, 24.05], [-4.55, -1.47, 24.99], [-3.03, -2.95, 7.11], [-1.51, -2.35, 8.09], [-3.03, -1.28, 8.94], [-1.51, -3.63, 9.55], [-3.03, -4.58, 10.43], [-1.51, -0.93, 11.32], [-3.03, -3.21, 11.84], [-1.51, -2.29, 12.74], [-3.03, -1.39, 13.64], [-1.51, -3.68, 14.13], [-3.03, -4.59, 15.03], [-1.51, -0.9, 15.94], [-3.03, -3.2, 16.42], [-1.51, -2.29, 17.32], [-3.03, -1.39, 18.23], [-1.51, -3.68, 18.71], [-3.03, -4.59, 19.62], [-1.52, -0.87, 20.51], [-3.03, -3.18, 21.01], [-1.52, -2.22, 21.84], [-3.03, -1.34, 22.81], [-1.5, -3.61, 23.19], [-3.02, -4.47, 24.01], [-1.49, -1.48, 24.99], [-6.05, -7.53, 7.11], [-4.54, -6.94, 8.09], [-6.05, -5.86, 8.94], [-4.54, -8.22, 9.55], [-6.05, -9.17, 10.43], [-4.54, -5.51, 11.32], [-6.05, -7.8, 11.84], [-4.54, -6.88, 12.74], [-6.05, -5.97, 13.64], [-4.54, -8.27, 14.13], [-3.03, 0.0, 15.03], [-4.54, -5.49, 15.94], [-6.05, -7.78, 16.42], [-4.54, -6.88, 17.32], [-6.05, -5.97, 18.23], [-4.54, -8.27, 18.71], [-3.03, 0.0, 19.62], [-4.54, -5.51, 20.63], [-6.05, -7.88, 21.16], [-4.54, -6.98, 22.01], [-6.05, -6.07, 22.98], [-4.51, -8.32, 23.66], [-3.02, -0.18, 24.5], [-4.52, -4.98, 25.16], [-3.03, -7.53, 7.11], [-7.57, -6.94, 8.09], [-3.03, -5.86, 8.94], [-7.57, -8.22, 9.55], [-3.03, -9.17, 10.43], [-7.57, -5.51, 11.32], [-3.03, -7.8, 11.84], [-7.57, -6.88, 12.74], [-3.03, -5.97, 13.64], [-7.57, -8.27, 14.13], [0.0, 0.0, 15.03], [-7.57, -5.49, 15.94], [-3.03, -7.78, 16.42], [-7.57, -6.88, 17.32], [-3.03, -5.97, 18.23], [-7.57, -8.27, 18.71], [0.0, 0.0, 19.62], [-7.56, -5.51, 20.63], [-3.03, -7.88, 21.15], [-7.57, -6.98, 22.01], [-3.03, -6.06, 22.95], [-7.59, -8.32, 23.66], [-6.05, -0.26, 24.41], [-7.59, -4.98, 25.16], [-6.05, -3.09, 37.56], [-4.53, -4.62, 37.69], [-4.54, -1.57, 37.69], [-4.54, -1.57, 35.69], [-4.53, -4.63, 35.68], [-3.03, -3.1, 35.54], [-6.05, -3.1, 33.44], [-4.54, -4.62, 33.51], [-4.54, -1.57, 33.51], [-4.62, -1.64, 31.42], [-4.62, -4.55, 31.43], [-3.03, -3.09, 31.42], [-6.05, -3.08, 29.31], [-4.52, -4.63, 29.35], [-4.54, -1.57, 29.27], [-4.41, -1.43, 27.17], [-4.43, -4.75, 27.32], [-3.03, -3.14, 26.96], [-3.02, -6.14, 37.56], [-7.56, -7.68, 37.69], [-7.57, -4.62, 37.69], [-7.57, -4.62, 35.69], [-7.56, -7.69, 35.68], [-6.05, -6.15, 35.54], [-3.02, -6.15, 33.44], [-7.57, -7.68, 33.51], [-7.57, -4.62, 33.51], [-7.48, -4.55, 31.43], [-7.57, -7.69, 31.45], [-6.05, -6.16, 31.4], [-3.03, -6.17, 29.22], [-7.58, -7.72, 29.33], [-1.53, -4.62, 29.35], [-1.62, -4.74, 27.32], [-7.52, -7.73, 27.32], [-6.06, -6.18, 27.07], [-3.02, -0.03, 37.56], [-1.51, -1.56, 37.69], [-4.54, -7.68, 37.69], [-4.54, -7.68, 35.69], [-1.5, -1.57, 35.68], [-6.05, -0.04, 35.54], [-3.02, -0.04, 33.44], [-1.51, -1.57, 33.51], [-4.54, -7.68, 33.51], [-4.54, -7.68, 31.45], [-1.43, -1.65, 31.42], [-6.05, -0.05, 31.4], [-3.02, -0.08, 29.17], [-1.51, -1.57, 29.27], [-4.53, -7.71, 29.33], [-4.59, -7.73, 27.32], [-1.63, -1.44, 27.18], [-3.03, -9.07, 26.57]], "relaxed_positions_A": [[-6.05, -2.95, 7.11], [-4.54, -2.35, 8.09], [-6.05, -1.28, 8.94], [-4.54, -3.63, 9.55], [-6.05, -4.58, 10.43], [-4.54, -0.93, 11.32], [-6.05, -3.21, 11.84], [-4.54, -2.29, 12.74], [-6.05, -1.39, 13.64], [-4.54, -3.68, 14.13], [-6.05, -4.59, 15.03], [-4.54, -0.9, 15.94], [-6.05, -3.2, 16.42], [-4.54, -2.29, 17.32], [-6.05, -1.39, 18.23], [-4.54, -3.68, 18.71], [-6.05, -4.59, 19.62], [-4.54, -0.91, 20.46], [-6.05, -3.19, 20.99], [-4.54, -2.24, 21.87], [-6.05, -1.31, 22.7], [-4.57, -3.59, 23.27], [-6.05, -4.48, 24.27], [-4.49, -1.39, 24.9], [-3.03, -2.95, 7.11], [-1.51, -2.35, 8.09], [-3.03, -1.28, 8.94], [-1.51, -3.63, 9.55], [-3.03, -4.58, 10.43], [-1.51, -0.93, 11.32], [-3.03, -3.21, 11.84], [-1.51, -2.29, 12.74], [-3.03, -1.39, 13.64], [-1.51, -3.68, 14.13], [-3.03, -4.59, 15.03], [-1.51, -0.9, 15.94], [-3.03, -3.2, 16.42], [-1.51, -2.29, 17.32], [-3.03, -1.39, 18.23], [-1.51, -3.68, 18.71], [-3.03, -4.59, 19.62], [-1.52, -0.91, 20.46], [-3.03, -3.21, 21.02], [-1.51, -2.24, 21.87], [-3.03, -1.28, 22.72], [-1.48, -3.59, 23.27], [-3.03, -4.46, 24.04], [-1.56, -1.39, 24.9], [-6.05, -7.53, 7.11], [-4.54, -6.94, 8.09], [-6.05, -5.86, 8.94], [-4.54, -8.22, 9.55], [-6.05, -9.17, 10.43], [-4.54, -5.51, 11.32], [-6.05, -7.8, 11.84], [-4.54, -6.88, 12.74], [-6.05, -5.97, 13.64], [-4.54, -8.27, 14.13], [-3.03, 0.0, 15.03], [-4.54, -5.49, 15.94], [-6.05, -7.78, 16.42], [-4.54, -6.88, 17.32], [-6.05, -5.97, 18.23], [-4.54, -8.27, 18.71], [-3.03, 0.0, 19.62], [-4.55, -5.52, 20.56], [-6.05, -7.84, 21.11], [-4.55, -6.93, 22.01], [-6.05, -5.96, 22.93], [-4.5, -8.27, 23.54], [-3.03, -0.11, 24.4], [-4.43, -5.22, 25.13], [-3.03, -7.53, 7.11], [-7.57, -6.94, 8.09], [-3.03, -5.86, 8.94], [-7.57, -8.22, 9.55], [-3.03, -9.17, 10.43], [-7.57, -5.51, 11.32], [-3.03, -7.8, 11.84], [-7.57, -6.88, 12.74], [-3.03, -5.97, 13.64], [-7.57, -8.27, 14.13], [0.0, 0.0, 15.03], [-7.57, -5.49, 15.94], [-3.03, -7.78, 16.42], [-7.57, -6.88, 17.32], [-3.03, -5.97, 18.23], [-7.57, -8.27, 18.71], [0.0, 0.0, 19.62], [-7.56, -5.52, 20.56], [-3.03, -7.84, 21.1], [-7.56, -6.93, 22.01], [-3.03, -5.95, 22.83], [-7.61, -8.26, 23.54], [-6.05, -0.23, 24.32], [-7.68, -5.22, 25.12], [-6.05, -3.12, 37.45], [-4.54, -4.65, 37.58], [-4.55, -1.6, 37.58], [-4.55, -1.6, 35.57], [-4.54, -4.66, 35.57], [-3.03, -3.13, 35.43], [-6.06, -3.13, 33.33], [-4.55, -4.66, 33.4], [-4.55, -1.6, 33.4], [-4.54, -1.61, 31.31], [-4.55, -4.65, 31.34], [-3.03, -3.14, 31.29], [-6.06, -3.07, 29.11], [-4.55, -4.63, 29.25], [-4.5, -1.65, 29.22], [-4.63, -1.58, 27.08], [-4.6, -4.64, 27.24], [-3.02, -3.17, 26.81], [-3.03, -6.18, 37.45], [-7.57, -7.71, 37.58], [-7.57, -4.66, 37.58], [-7.58, -4.66, 35.57], [-7.56, -7.72, 35.57], [-6.06, -6.19, 35.43], [-3.03, -6.19, 33.33], [-7.57, -7.71, 33.4], [-7.57, -4.66, 33.4], [-7.57, -4.65, 31.33], [-7.57, -7.72, 31.32], [-6.06, -6.18, 31.29], [-3.04, -6.22, 29.15], [-7.54, -7.68, 29.25], [-1.51, -4.63, 29.25], [-1.46, -4.65, 27.24], [-7.54, -7.78, 27.21], [-6.05, -6.19, 27.09], [-3.03, -0.06, 37.45], [-1.51, -1.59, 37.58], [-4.55, -7.71, 37.58], [-4.55, -7.71, 35.57], [-1.51, -1.61, 35.57], [-6.06, -0.07, 35.43], [-3.03, -0.07, 33.33], [-1.52, -1.6, 33.4], [-4.55, -7.71, 33.4], [-4.55, -7.72, 31.32], [-1.52, -1.61, 31.32], [-6.06, -0.08, 31.25], [-3.03, -0.1, 29.07], [-1.56, -1.65, 29.22], [-4.58, -7.68, 29.25], [-4.58, -7.81, 27.2], [-1.44, -1.59, 27.08], [-3.02, -9.0, 26.33]], "largest_force_eV_per_A": 0.039}, "notes_on_the_results": {"known_limit": "Against measurements of liquid metals on crystals with a gap, this method's works of separation did worse than predicting no change. They are those of ideal, clean faces, and can be many times the measured ones, above all on diamond, SiC and nitrides. Where a line on other endings gives only their values, their warnings weren't printed. Such an ending may have a field, charge in its bands, next to no gap or rearranged atoms, as about half of those in a test of junctions did. "}, "run_times": ["structure search with the learned potential PET-MAD and D3 (150 atoms): 290 s on 16 vCPUs (AMD EPYC).", "r²SCAN+rVV10 potentials and edges of a bulk crystal in our DFT code (6 atoms): 3 s on 16 vCPUs (AMD EPYC).", "HSE06 band edges of a bulk crystal in our DFT code (6 atoms): 5 s on 16 vCPUs (Intel Xeon).", "r²SCAN+rVV10 relaxation of a slab in our DFT code, 5 runs (54 to 150 atoms): 61 to 914 s each on 16 vCPUs (AMD EPYC, Intel Xeon).", "r²SCAN+rVV10 single point of a slab in our DFT code, 5 runs (54 to 150 atoms): 35 to 433 s each on 16 vCPUs (AMD EPYC, Intel Xeon)."]}